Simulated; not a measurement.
{"formula": "Sr5Au4Sn", "space_group": "P4/mmm", "property": "orbital make-up of the electronic states", "method": {"name": "r²SCAN, with Löwdin's projections of the states", "program": "our DFT code", "known_error": "In our tests on 61 crystals, our DFT code and VASP agreed within 0.05 eV on a centre and 1 point on a share nine times in ten, but another choice of orbitals often changes a share by 10 to 60% of itself, and typically moves a centre by 0.1 eV, or by 0.3 for an early metal's d and 0.7 for a metal's p."}, "notes": ["Our DFT code projects the states on free atoms' orbitals, made orthogonal by Löwdin's method, and our own script averages over energy, so counts and shares are approximate.", "A shell's centre is the mean energy of the middle 80% of its filled states, over all its element's atoms, and its marks are the means around their 10% and 90% points. Its count includes its share of the bonds, so a formally empty shell has one too.", "Energies are from the Fermi level, and states are counted down to −12 eV, or −17 for Sn 5s and Sn 5p. A shell may have gaps between its marks, so its centre is a mean and needn't be a level. Weight in a distant band can pull a mark far out, and the centre too.", "Densities of states are of both spins, and are converged to about 5%, except beside narrow peaks and in dips. Those at the Fermi level are averaged over about 0.1 eV, so beside a steep edge they take in its tail.", "The rest of the states lies in shells that aren't named, such as most elements' outer s, or in no orbital, as between the atoms. Most metals' empty p shells aren't projected on, so their neighbours' counts and shares take in part of that weight.", "The empty d shell of Sr is projected on for the shares, and not for the counts.", "The d shell of Sr is wide enough to take in part of the neighbours' states, so its weight at the Fermi level can be too high.", "These states are calculated without spin–orbit coupling, which would split Au 5d and Sn 5p."], "caution": "The crystal's structure or ground state is in some doubt; see the notes after the results.", "structure": {"cell": {"a": 3.817, "c": 19.637}, "sites": [["Sr", "1a", 0, 0, 0], ["Sr", "2g", 0, 0, 0.1934], ["Sr", "2g", 0, 0, 0.3877], ["Au", "2h", 0.5, 0.5, 0.0957], ["Au", "2h", 0.5, 0.5, 0.2887], ["Sn", "1d", 0.5, 0.5, 0.5]], "relaxed_in": "r²SCAN", "starting_structure": "a guess, made by putting other elements into a known structure and scaling its cell"}, "values": {"filled_shells": {"Au 5d": {"electrons_per_atom": 9.9, "centre_eV": -4.61, "lower_mark_eV": -5.0, "upper_mark_eV": -4.1}, "Sn 5s": {"electrons_per_atom": 1.8, "centre_eV": -6.89, "lower_mark_eV": -7.9, "upper_mark_eV": -4.2}, "Sn 5p": {"electrons_per_atom": 3.5, "centre_eV": -1.53, "lower_mark_eV": -3.2, "upper_mark_eV": -0.6}}, "states_at_the_fermi_level_per_eV_per_atom": 0.6, "mean_states_per_eV_per_atom_in_ranges_from_the_fermi_level": {"−1.5 to 0 eV": 0.4, "−0.3 to 0 eV": 0.59, "0 to 0.3 eV": 0.61, "0 to 1.5 eV": 0.55}, "shares_at_the_fermi_level_percent": {"Sr 4d": 59, "Sn 5p": 8, "Au 5d": 3, "Sn 5s": 1, "the rest": 29}, "states_at_the_fermi_level_per_eV_per_atom_of_its_element": {"Sr 4d": 0.71, "Au 5d": 0.043, "Sn 5s": 0.038, "Sn 5p": 0.48}}, "ground_state": {"method": "r²SCAN", "program": "our DFT code", "energy_above_hull_meV_per_atom": 65, "magnetic_order": "none"}, "notes_on_the_results": {"notes": ["Within 1.5 eV of the Fermi level the density of states, per eV and atom and averaged over about 0.1 eV, is highest (0.63) at +0.25 eV. Within 1.5 eV of the Fermi level it is lowest (0.21) at the lower end of that range.", "The remaining notes are on the crystal's structure and ground state.", "The crystal's relaxation moved far from the starting structure."]}, "run_times": {"this_property": ["Our DFT code, r²SCAN single point with density of states, 2 runs (10 atoms, 243 k-points, 1,156-point k-mesh for the density of states): 21 to 25 s each on 16 vCPUs (AMD EPYC).", "Of these, the runs added for the analysis of the shells (methods run: r²SCAN) used 5.6 vCPU-minutes.", "Of these, the runs added for the analysis of the Fermi level (methods run: r²SCAN) used 6.7 vCPU-minutes.", "A calculation may also rest on runs that weren't added for it."]}}